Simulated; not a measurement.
{"formula": "LiRa2AtO6", "space_group": "Fm-3m", "property": "effective masses", "method": {"name": "r²SCAN without spin–orbit coupling or phonons, as the bare bands' conductivity masses, averaged over each edge's carriers at 300 K", "program": "The DFT code and BoltzTraP2 26.3.1"}, "notes": ["The distance to the next band is the least at one k-point, among the states within 0.1 eV of the edge.", "Spin–orbit coupling on its heavy atoms can change the masses markedly.", "The remaining notes are on the crystal's structure and ground state.", "Nearly all the compounds of At and Ra from which the hull is built are copies of like elements' compounds, so a missing competing phase is likelier than usual.", "Spin–orbit coupling, left out unless a result names it, is strong in At. In our r²SCAN tests it raised four astatides' formation energies by 0.2 eV per At atom, lowered KAtF₄'s by as much, and narrowed the astatides' gaps by up to 0.9 eV.", "The gap in r²SCAN is typically 20 to 30% too narrow, by our tests."], "caution": "Some of these results are doubtful; see the notes after them.", "structure": {"cell": {"a": 8.505}, "sites": [["Li", "4a", 0, 0, 0], ["Ra", "8c", 0.25, 0.25, 0.25], ["At", "4b", 0.5, 0.5, 0.5], ["O", "24e", 0.2647, 0, 0]], "relaxed_in": "r²SCAN", "starting_structure": "a guess, made by putting other elements into another crystal's structure, with its cell estimated from like compounds, by learned potentials and a fit to DFT's volumes"}, "values": {"electron_mass_mₑ": 0.54, "electron_density_of_states_mass_mₑ": 0.51, "effective_density_of_conduction_states_at_300_K_per_cm3": 9.2e+18, "conduction_bottom_at": "Γ", "distance_to_the_next_conduction_band_eV": 4.61, "hole_mass_mₑ": 2.8, "hole_density_of_states_mass_mₑ": 11, "effective_density_of_valence_states_at_300_K_per_cm3": 9.2e+20, "valence_top_at": "Γ", "distance_to_the_next_valence_band_eV": 0.0}, "ground_state": {"method": "r²SCAN", "program": "dft", "energy_above_hull_meV_per_atom": 0, "magnetic_order": "none"}, "notes_on_the_results": {"notes": ["Three bands meet at the valence top, to within 5 meV.", "The gap of these bands, 1.29 eV, is well under HSE06's with spin–orbit coupling, 2.39, so their edges may be other states than the real ones, or have other shapes."], "on_the_method": {"known_error": "These bands' gap is far from HSE06's, which our tests don't cover, and a light band's mass can then be off by a factor of two or more."}}, "run_times": {"this_property": ["r²SCAN single point with band energies, 3 runs (10 atoms, 4×4×4 k-mesh): from 4 s (bands at 20 k-points) to 9 s (bands at 111 k-points) on 4 vCPUs, summing to 19 s.", "r²SCAN single point with band energies, 3 runs (10 atoms, 4×4×4 k-mesh): from 11 s (bands at 181 k-points) to 14 s (bands at 320 k-points) on 16 vCPUs (Intel Xeon), summing to 36 s.", "BoltzTraP2, band interpolation and Boltzmann transport (10 atoms, 7 bands, 284 irreducible k-points): 6 s on 4 vCPUs (AMD EPYC).", "Together these used 11 vCPU-minutes."]}}